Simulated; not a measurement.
{"formula": "Ra3Sc2S6", "space_group": "I4/mmm", "property": "effective masses", "method": {"name": "r²SCAN+rVV10 without spin–orbit coupling or phonons, as the bare bands' conductivity masses, averaged over each edge's carriers at 300 K", "program": "The DFT code and BoltzTraP2 26.3.1", "known_error": "In our tests against HSE06 with spin–orbit coupling, r²SCAN's mean masses were 8% off for the electrons of 12 semiconductors and 13% off for the holes of nine, which were mostly too light."}, "notes": ["A carrier's mass is the harmonic mean over directions.", "The distance to the next band is the least at one k-point, among the states within 0.1 eV of the edge.", "Values are capped at 50 mₑ. A heavier mass is only rough, and the interpolation's noise can make it far too light.", "Coordinates of k are in the reciprocal axes of the conventional cell.", "The remaining notes are on the crystal's structure and ground state.", "Nearly all the compounds of Ra from which the hull is built are copies of like elements' compounds, so a missing competing phase is likelier than usual.", "The gap in r²SCAN+rVV10 is typically 20 to 30% too narrow, by our tests."], "structure": {"cell": {"a": 4.971, "c": 25.542}, "sites": [["Ra", "2a", 0, 0, 0], ["Ra", "4e", 0, 0, 0.1767], ["Sc", "4e", 0, 0, 0.3968], ["S", "4e", 0, 0, 0.303], ["S", "8g", 0, 0.5, 0.0837]], "relaxed_in": "r²SCAN+rVV10", "starting_structure": "a guess, made by putting other elements into another crystal's structure, with its cell estimated from like compounds, by learned potentials and a fit to DFT's volumes"}, "values": {"electron_mass_mₑ": 1.0, "electron_masses_by_direction_mₑ": {"in the ab plane": 0.67, "along c": "over 50"}, "electron_density_of_states_mass_mₑ": 1.7, "effective_density_of_conduction_states_at_300_K_per_cm3": 5.6e+19, "conduction_bottom_at": "zone-boundary point k = (0.5, 0.5, 0)", "distance_to_the_next_conduction_band_eV": 1.34, "hole_mass_mₑ": 0.73, "hole_masses_by_direction_mₑ": {"in the ab plane": 0.48, "along c": "over 50"}, "hole_density_of_states_mass_mₑ": 1.4, "effective_density_of_valence_states_at_300_K_per_cm3": 4.1e+19, "valence_top_at": "zone-boundary point k = (0.5, 0.5, 0)", "distance_to_the_next_valence_band_eV": 0.07}, "ground_state": {"method": "r²SCAN+rVV10", "program": "dft", "energy_above_hull_meV_per_atom": 0, "magnetic_order": "none"}, "notes_on_the_results": {"notes": ["Electrons, whose edge lies at the zone-boundary point k = (0.5, 0.5, 0): 0.67 mₑ in the ab plane and 320 along c, with a harmonic mean of 1.01. Their density-of-states mass, with all bands and valleys, is 1.71 mₑ. At the edge's own wavevector, the next band lies 1.57 eV higher. Among the states within 0.1 eV of the edge, that vertical distance falls to about 1.34 eV.", "Holes, whose edge lies at the zone-boundary point k = (0.5, 0.5, 0): 0.48 mₑ in the ab plane and over 100000 along c, with a harmonic mean of 0.73. Their density-of-states mass, with all bands and valleys, is 1.38 mₑ. At the edge's own wavevector, the next band lies 0.11 eV lower. Among the states within 0.1 eV of the edge, that vertical distance falls to about 0.07 eV."]}, "run_times": {"this_property": ["r²SCAN+rVV10 single point with band energies, 2 runs (11 atoms, 49 k-points): 23 s (bands at 1 k-point) and 29 s (bands at 30 k-points) on 4 vCPUs (Intel Xeon).", "r²SCAN+rVV10 single point with band energies, 4 runs (11 atoms, 49 k-points): from 9 s (bands at 87 k-points) to 61 s (bands at 320 k-points) on 16 vCPUs, summing to 2.2 min.", "BoltzTraP2, band interpolation and Boltzmann transport (11 atoms, 3 bands, 198 irreducible k-points): 2 s on 4 vCPUs (Intel Xeon).", "Together these used 40 vCPU-minutes."]}}